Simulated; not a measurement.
{"formula": "Ra2Ag3CuSn2S8", "space_group": "P1", "property": "Bader charges", "method": {"name": "r²SCAN+rVV10, with Bader's analysis of the density", "program": "our DFT code", "known_error": "In our tests on over 100 crystals, our DFT code's and VASP's mean charges of an element differed by 0.01 e in the median, and by about 0.3 e at most, in perchlorates, where our DFT code's match a calculation with all the electrons."}, "notes": ["A Bader charge is not an oxidation state: in a salt it's usually smaller, and in an alloy it also counts how the atoms share the space.", "Our own script averages the atoms' charges, and gives any maximum of the density on a bond between two like atoms of a non-metal or metalloid to those atoms.", "The values leave out spin–orbit coupling.", "The remaining notes are on the crystal's structure and ground state.", "Nearly all the compounds of Ra from which the hull is built are copies of like elements' compounds, so a missing competing phase is likelier than usual.", "r²SCAN+rVV10 puts Cu's and Ag's filled d levels too high, so such a compound's gap is typically 0.6 to 1.1 eV too narrow, and can close."], "structure": {"cell": {"a": 6.421, "b": 6.503, "c": 10.654, "alpha": 79.49, "beta": 80.54, "gamma": 69.17}, "sites": [["Ag", "1a", 0, 0, 0], ["Ag", "1a", 0.1862, 0.1773, 0.181], ["Ag", "1a", 0.5049, 0.4955, 0.5007], ["Ra", "1a", 0.0953, 0.067, 0.5939], ["Ra", "1a", 0.5938, 0.5837, 0.0889], ["Cu", "1a", 0.745, 0.6373, 0.6677], ["Sn", "1a", 0.3409, 0.3394, 0.8374], ["Sn", "1a", 0.8463, 0.8204, 0.3433], ["S", "1a", 0.1349, 0.5117, 0.0224], ["S", "1a", 0.1594, 0.5329, 0.6483], ["S", "1a", 0.2224, 0.8259, 0.3224], ["S", "1a", 0.3494, 0.9632, 0.8595], ["S", "1a", 0.6438, 0.9577, 0.5396], ["S", "1a", 0.6694, 0.0394, 0.157], ["S", "1a", 0.716, 0.3558, 0.8109], ["S", "1a", 0.8533, 0.4434, 0.3571]], "relaxed_in": "r²SCAN+rVV10", "starting_structure": "a guess, made by putting other elements into another crystal's structure, with its cell estimated from like compounds, by learned potentials and a fit to DFT's volumes"}, "values": {"mean_charges_e": {"Ag": 0.36, "Ra": 1.57, "Cu": 0.46, "Sn": 1.58, "S": -0.98}, "mean_basin_volumes_Å3": {"Ag": 22.3, "Ra": 30.3, "Cu": 16.2, "Sn": 17.5, "S": 28.4}}, "ground_state": {"method": "r²SCAN+rVV10", "program": "our DFT code", "energy_above_hull_meV_per_atom": 13, "magnetic_order": "none"}, "run_times": {"this_property": ["Our DFT code, r²SCAN+rVV10 single point with Bader charges (16 atoms, 108 k-points): 1.8 min on 16 vCPUs (Intel Xeon)."]}}